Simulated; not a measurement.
{"property": "nucleation of a metal on a surface: a small cluster, flat against heaped", "metal": "Au", "atoms": 4, "substrate": "bare β-Si₃N₄(0001)", "series": ["Au clusters on bare β-Si₃N₄(0001), by the number of atoms", "Clusters of 4 atoms on bare β-Si₃N₄(0001), by the metal", "Clusters of 4 Au atoms, by the substrate"], "slab": "The slab was cut from the bulk crystal, with five atomic planes. Its lowest layers are held at the bulk's places, and their cut bonds are capped with H. Its top was annealed with the learned potential PET-MAD-S 1.6, and r²SCAN+rVV10 then chose among several forms. Its cell has 123 atoms. This is the cleaved face, whose threefold Si and twofold N atoms have states in the gap. The crystal's own narrow channels run straight through the slab, to its held back. So a structure in which the slab's atoms have moved far can count some of that gain as binding.", "method": "Plane-wave PAW DFT, with a dipole correction, a 2×2 k-mesh and 0.03 eV of Gaussian smearing, from which the energies are extrapolated to none. r²SCAN+rVV10 (cutoff 510 eV) chose the structures. PBEsol (510 eV) and rev-vdW-DF2 (510 eV) relaxed those again wherever they give a value, with no wider search. All are on r²SCAN+rVV10's lattice. HSE06+D3(BJ) (510 eV) gives single points on r²SCAN+rVV10's structures. In the DFT code each final energy had a search for lower electronic states with collinear spins, which doesn't try every magnetic order. There is no spin–orbit, zero-point or thermal term, and no vibrations were calculated. The free atom is in each method's lowest state, which needn't be the real atom's.", "search": "The learned potentials PET-MAD-S v1.6.0 and PET-OMat-S v1.0.0 (with D3) and a third one relaxed 450 random, grown and altered starts, and any that split or came within 4.3 Å of its periodic image was dropped. r²SCAN+rVV10 at 450 eV on a 1×1 k-mesh shifted off Γ began to relax 18 of their low structures, and went on with 5, of which 4 had the full settings. A potential also chose some of the relaxations' steps, but every structure here ends on DFT's own forces (at most 0.06 eV/Å, or 0.08 in the other relaxed methods). In PBEsol the lone adatom is a lower one, at another site or spin than the one that is printed, from a separate search for its diffusion in the same cell. The clusters had no such search, so that is left out of the agreement on the binding's sign.", "definitions": "A cluster is heaped if an atom sits on top of others, or stands over 1.2 Å above one and clearly further from the slab, so an upright one counts. Any other is called flat, and can be tilted, puckered or even three-dimensional. Either may be a saddle. One under which a bond of the slab has parted counts apart, as reacted. Reactions, alloying and defects weren't searched for. But for their difference, the energies are of the lower of flat and heaped, and a positive binding is a gain.", "known_errors": "This method missed our own marks against measurements. In r²SCAN+rVV10, dimers' binding on metals had a median error of 47% (0.09 eV; always guessing the measured median gives 34%), too strong in 6 of 14, with the right sign in 10 of 11 changes over 0.1 eV. Lone atoms' binding, nearly all on metals, had a median error of 26% (0.53 eV; always guessing the measured median gives 15%), too strong in 21 of 26, with the right sign in 48 of 62 changes over 0.1 eV. Whether the flat cluster of six is the lower gave the observed wetting in 50 of 59 pairs, and wrongly said 'wets' in 9 and 'does not wet' in 0, while guessing that metals alone are wetted gets 50. No nitride, silica or passivated face was among these. A search of twice the effort from another seed, on 25 random pairs of this sort, ended over 0.1 eV lower for 8 of 129 structures and as much higher for 1 (by at most 1.2 eV, or 11% of that one's binding against free atoms). It found 6 forms that the first hadn't, and missed 3. With a denser mesh (and a metal one layer thicker) or a wider sheet, the binding per atom of 12 clusters of four against free atoms moved by at most 0.09 eV (2%). Heaped less flat moved by at most 0.11 eV (10% of its mean size), but for one case whose new search missed the lowest heap, by 2.0 eV.", "note": "Its flat form's atoms differ in height by 1.0 Å, so that form isn't a level layer.", "energies_eV": {"heaped less flat, for the whole cluster (positive if flat is lower)": {"r²SCAN+rVV10": -0.18, "PBEsol": -0.08, "rev-vdW-DF2": 0.01, "HSE06+D3(BJ)": -0.09}, "binding per atom, against lone adatoms": {"r²SCAN+rVV10": 0.62, "PBEsol": 0.5, "rev-vdW-DF2": 0.59, "HSE06+D3(BJ)": 0.59}, "binding of the last atom, against a lone adatom": {"r²SCAN+rVV10": 0.59, "PBEsol": 0.51, "rev-vdW-DF2": 0.56}, "energy per atom over the bulk metal": {"r²SCAN+rVV10": 0.42, "PBEsol": 0.38, "rev-vdW-DF2": 0.31}, "binding per atom, against free atoms": {"r²SCAN+rVV10": 3.4, "PBEsol": 3.35, "rev-vdW-DF2": 3.06, "HSE06+D3(BJ)": 3.09}, "binding against two clusters, of 2 and 2 atoms": {"r²SCAN+rVV10": 0.45, "PBEsol": 0.33, "rev-vdW-DF2": 0.34, "HSE06+D3(BJ)": 0.19}}, "agreement_on_the_sign": {"heaped less flat, for the whole cluster (positive if flat is lower)": "too close to tell, as a value is within 0.05 eV of zero", "binding per atom, against lone adatoms": "all 3 methods agree"}, "structures_in_r²SCAN+rVV10": {"surface_cell_ang": [[13.16, 0.0], [-6.58, 11.4]], "flat": {"shape": "three-dimensional", "raised_atoms": 0, "distances_between_neighbours_ang": [2.65, 2.76, 3.33], "each_atom's_nearest_in_the_slab_ang": ["N 2.11, N 2.26", "Si 2.30", "Si 2.33", "N 2.10, Si 2.41"], "heights_over_the_clean_slab's_highest_atom_but_H_ang": [0.66, 1.63, 1.61, 0.85], "largest_move_of_a_slab_atom_but_H_ang": 0.35, "bader_charge_e": -0.8, "atoms'_Hirshfeld_moments_muB": [0.0, 0.0, 0.0, 0.0], "moment_of_the_cell_muB": 0.0, "highest_filled_and_lowest_empty_level_on_the_mesh_from_the_vacuum_eV": [-5.39, -4.28], "binding_within_the_cluster_lifted_off_and_frozen_eV": 4.39, "binding_of_that_frozen_cluster_to_the_slab_eV": 9.02, "distance_to_its_periodic_image_ang": 8.6, "atoms_from_its_middle_ang": ["Au 2.87 -0.93 -0.53", "Au 0.67 1.39 0.44", "Au -1.59 -1.49 0.42", "Au -1.95 1.03 -0.33"], "nearest_slab_atoms_ang": ["N -1.61 2.80 -1.41", "N 0.99 -0.65 -1.46", "N 4.95 -0.97 -1.40", "Si 0.09 2.65 -1.38", "Si -0.18 -1.87 -1.39", "Si -4.00 0.55 -1.51", "Si 2.53 -3.20 -1.57", "Si 4.06 -0.94 -2.91", "N 3.06 0.48 -2.90", "N 2.99 -2.30 -2.98", "N -3.62 -1.04 -1.50", "Si 1.34 0.28 -2.88", "N -3.63 1.51 -2.91", "Si -2.57 2.91 -2.84", "N 0.82 -3.32 -1.20", "N -1.15 -1.86 -2.84", "N 0.81 4.27 -1.22", "N 0.61 1.86 -2.86"]}, "heaped": {"shape": "three-dimensional", "raised_atoms": 1, "distances_between_neighbours_ang": [2.53, 2.72, 2.92, 2.93, 3.03], "each_atom's_nearest_in_the_slab_ang": ["Si 3.35", "N 2.15, Si 2.33", "N 2.07, Si 2.37", "N 2.18, Si 2.33"], "heights_over_the_clean_slab's_highest_atom_but_H_ang": [3.02, 1.24, 1.22, 1.31], "largest_move_of_a_slab_atom_but_H_ang": 0.35, "bader_charge_e": -0.73, "atoms'_Hirshfeld_moments_muB": [0.0, -0.5, -0.1, -0.4], "moment_of_the_cell_muB": -2.0, "highest_filled_and_lowest_empty_level_on_the_mesh_from_the_vacuum_eV": [-5.56, -4.76], "binding_within_the_cluster_lifted_off_and_frozen_eV": 5.68, "binding_of_that_frozen_cluster_to_the_slab_eV": 7.91, "distance_to_its_periodic_image_ang": 9.7, "atoms_from_its_middle_ang": ["Au -1.53 -0.17 1.32", "Au 2.14 0.41 -0.46", "Au -0.62 1.36 -0.48", "Au 0.02 -1.60 -0.39"], "nearest_slab_atoms_ang": ["N 0.27 2.48 -1.96", "N 2.76 -1.00 -1.96", "N -1.47 -1.35 -1.96", "Si 1.64 -2.28 -1.92", "Si 1.94 2.21 -1.94", "Si -2.08 0.21 -1.96", "Si -0.69 2.50 -3.39", "N 2.49 1.45 -3.40", "N -1.71 1.08 -3.41", "Si 3.22 -0.14 -3.38", "N 0.73 -2.38 -3.41", "Si -1.00 -2.20 -3.38"]}}, "states_in_HSE06+D3(BJ)": {"flat": {"moment_of_the_cell_muB": 0.0, "highest_filled_and_lowest_empty_level_on_the_mesh_from_the_vacuum_eV": [-5.57, -3.93]}, "heaped": {"moment_of_the_cell_muB": -2.0, "highest_filled_and_lowest_empty_level_on_the_mesh_from_the_vacuum_eV": [-5.8, -4.41]}, "clean slab": {"band_edges_from_the_vacuum_on_a_3x3_mesh_through_Gamma_eV": [-6.75, -3.02]}, "D3's_part_of_heaped_less_flat_which_can_jump_with_coordination_eV": 0.26}, "lone_adatom": {"binding_against_the_free_atom_eV": {"r²SCAN+rVV10": 2.78, "PBEsol": 2.85, "rev-vdW-DF2": 2.47, "HSE06+D3(BJ)": 2.5}, "in_r²SCAN+rVV10": {"each_atom's_nearest_in_the_slab_ang": ["N 2.17, Si 2.33"], "heights_over_the_clean_slab's_highest_atom_but_H_ang": [1.24], "largest_move_of_a_slab_atom_but_H_ang": 0.28, "bader_charge_e": -0.19, "atoms'_Hirshfeld_moments_muB": [0.6], "moment_of_the_cell_muB": 1.0, "highest_filled_and_lowest_empty_level_on_the_mesh_from_the_vacuum_eV": [-5.78, -4.74]}}, "free_atom's_unpaired_electrons": {"r²SCAN+rVV10": 1.0, "PBEsol": 1.0, "rev-vdW-DF2": 1.0, "HSE06+D3(BJ)": 1.0}, "bulk_metal_cohesive_energy_eV": {"r²SCAN+rVV10": 3.82, "PBEsol": 3.73, "rev-vdW-DF2": 3.37}, "clean_slab_in_r²SCAN+rVV10": {"band_edges_from_the_vacuum_on_a_3x3_mesh_through_Gamma_eV": [-6.19, -3.34]}, "other_runs": "Those of the lone adatom, the clean slab and the other references are in this pair's record of two atoms, and each smaller cluster's in its own.", "run_times": ["relaxations with a learned potential, and not DFT, 5 runs (127 atoms): 1 to 26 s each on one shared H100.", "search for a cluster's structures on the learned potential PET-MAD-S v1.6.0 (127 atoms): 907 s on 8 vCPUs (AMD EPYC).", "search for a cluster's structures on the learned potential PET-OMat-S v1.0.0 (127 atoms): 567 s on 8 vCPUs (AMD EPYC).", "r²SCAN+rVV10 points of a first look at a cluster, in the DFT code, 11 runs (127 atoms): 81 to 324 s each on 8 vCPUs (AMD EPYC, Intel Xeon).", "r²SCAN+rVV10 points of a first look at a cluster (first steps chosen on PET-OMat-S v1.0.0, corrected to them), in the DFT code, 4 runs (127 atoms): 89 to 712 s each on 8 vCPUs (AMD EPYC, Intel Xeon).", "r²SCAN+rVV10 points of a first look at a cluster (first steps chosen on PET-MAD-S v1.6.0, corrected to them), in the DFT code, 3 runs (127 atoms): 186 to 354 s each on 8 vCPUs (Intel Xeon).", "r²SCAN+rVV10 points that relax a cluster (first steps chosen on PET-MAD-S v1.6.0, corrected to them), in the DFT code (127 atoms): 50 s on 8 vCPUs (Intel Xeon).", "r²SCAN+rVV10 points that relax a cluster (first steps chosen on PET-OMat-S v1.0.0, corrected to them), in the DFT code, 2 runs (127 atoms): 125 to 220 s each on 8 vCPUs (Intel Xeon).", "r²SCAN+rVV10 points that relax a cluster, in the DFT code, 2 runs (127 atoms): 58 to 73 s each on 8 vCPUs (AMD EPYC).", "r²SCAN+rVV10 points that relax a cluster, with the search for lower states (first steps chosen on PET-MAD-S v1.6.0, corrected to them), in the DFT code (127 atoms): 609 s on 16 vCPUs (AMD EPYC).", "r²SCAN+rVV10 points that relax a cluster, with the search for lower states (first steps chosen on PET-OMat-S v1.0.0, corrected to them), in the DFT code, 2 runs (127 atoms): 594 to 1,092 s each on 16 vCPUs (AMD EPYC, Intel Xeon).", "r²SCAN+rVV10 points that relax a cluster, with the search for lower states, in the DFT code (127 atoms): 2,524 s on 16 vCPUs (AMD EPYC 9755).", "PBEsol points that relax a cluster, with the search for lower states (first steps chosen on PET-MAD-S v1.6.0, corrected to them), in the DFT code (127 atoms): 353 s on 16 vCPUs (AMD EPYC 9755).", "rev-vdW-DF2 points that relax a cluster, with the search for lower states (first steps chosen on PET-MAD-S v1.6.0, corrected to them), in the DFT code (127 atoms): 212 s on 16 vCPUs (AMD EPYC).", "HSE06+D3(BJ) single point of a cluster on its slab, with the search for lower states, in the DFT code, 2 runs (127 atoms): 1,426 to 4,078 s each on 32 vCPUs (AMD EPYC 9755, Intel Xeon).", "r²SCAN+rVV10 single points of a cluster lifted off its slab, with the search for lower states, in the DFT code, 2 runs (4 atoms): 118 to 125 s each on 8 vCPUs (AMD EPYC 9755).", "PBEsol points that relax a cluster, with the search for lower states (first steps chosen on PET-OMat-S v1.0.0, corrected to them), in the DFT code (127 atoms): 466 s on 16 vCPUs (Intel Xeon).", "rev-vdW-DF2 points that relax a cluster, with the search for lower states (first steps chosen on PET-OMat-S v1.0.0, corrected to them), in the DFT code (127 atoms): 305 s on 16 vCPUs (AMD EPYC)."]}